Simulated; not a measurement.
{"material": "F-43m AlAs(110) on R-3m BaGeF₆(11-20)", "family": "junctions of semiconductors and insulators", "design": {"substrate": "BaGeF6", "film": "AlAs", "fit": 1}, "method": "One abrupt interface between two stoichiometric slabs in vacuum, at 0 K, with the film strained to the substrate. Indices are on the axes of each space group's standard setting. Each crystal was relaxed beforehand in r²SCAN+rVV10 in VASP. The learned potential PET-MAD ranked its faces and endings, and with D3 chose the arrangement, and but for magnetic metals and some other magnets set the film's thinning and inner displacements and each slab's far face, which DFT holds as they are. r²SCAN+rVV10 in our DFT code (PAW, 480 eV, dipole correction) relaxed up to 6 Å on each side of the interface, and the same atoms of each slab alone, for up to three pairs of endings. The values are those of the pair with the highest work of separation less the cost of its two cuts, which is the potential's less what the bare slabs gain in DFT. Band edges are those of the unstrained bulk crystals in HSE06, plus any spin–orbit shift from r²SCAN in VASP, lined up by the atoms' potentials in each slab's middle, and followed to the interface along any field there.", "check_against_measurements": {"summary": "The valence offsets were compared with published measurements on 103 pairs, whatever face was measured, and the conduction offsets on 40, many of them derived from measured gaps. They were 0.91 and 0.93 eV off (root mean square). Half of the valence offsets were within 0.38 eV, but 19 missed by over 1 eV, and the worst by 3.9 eV. Sorted afterwards, those with a face that is said to be made neutral by a partly filled plane, or with a warning of a field, did no better than predicting no change, and those with a gap of over 6 eV were about 1.2 eV off. The work and the dipole are unchecked. About a fifth of the library was added after this comparison: most of its magnets, ordered alloys and semimetals, every crystal of over 24 atoms, and those with Pr, Nd or a noble gas.", "properties": {"valence offset": {"bar": "missed, with a mean error in a change of 0.92 eV, against a bar of 0.35 and 1.76 for predicting no change", "least_change_taken_as_resolved": "0.95 eV"}, "conduction offset": {"bar": "missed, with a mean error in a change of 0.70 eV, against a bar of 0.35 and 1.42 for predicting no change", "least_change_taken_as_resolved": "0.95 eV"}}}, "known_limit": "Our DFT code often warns that a k-mesh, which is shifted off Γ, lacks the crystal's symmetry. For 107 bulk crystals with that warning, the HSE06 gaps were within 0.1 eV of VASP's. Its effect on the slabs is untested.", "warnings": ["Nothing tests how far the two crystals would react in time, or whether this interface could be grown. Other faces, endings or oxygen contents can give very different values."], "caution": "Some of these results are doubtful; see the notes after them.", "substrate": {"formula": "BaGeF6", "space_group": "R-3m", "lattice_lengths_A": [7.271, 7.271, 7.058], "face": "(11-20)", "cells_in_the_ending": 1, "outer_planes_before_relaxing": "F₂, BaGeF₂ at 1.3 Å, F₂ at 2.5 Å", "on_the_relaxed_bare_face": "each element's outermost atom lies at a depth of 0.0 Å for F, 1.2 Å for Ge and 1.4 Å for Ba", "hse06_gap_eV": 8.56, "r2scan_rvv10_gap_without_spin_orbit_coupling_eV": 7.0, "spin_orbit_coupling_included": true, "bare_ionisation_energy_eV": 10.69, "bare_electron_affinity_eV": 2.14}, "film": {"formula": "AlAs", "space_group": "F-43m", "lattice_lengths_A": [5.667, 5.667, 5.667], "face": "(110)", "cells_in_the_ending": 1, "outer_planes_before_relaxing": "AlAs, AlAs at 2.0 Å", "on_the_relaxed_bare_face": "each element's outermost atom lies at a depth of 0.0 Å for As and 0.7 Å for Al", "note": "The lattice lengths are the unstrained crystal's, and the bare levels the strained film's.", "hse06_gap_eV": 1.98, "r2scan_rvv10_gap_without_spin_orbit_coupling_eV": 1.76, "spin_orbit_coupling_included": true, "bare_ionisation_energy_eV": 5.83, "bare_electron_affinity_eV": 3.85}, "fit": "5 cells of AlAs(110) on 4 of BaGeF₆(11-20), with [1-1-2] along [0001], in 118.5 Å² and 250 atoms; the film is strained by +2.6% and +1.7% in the plane and −1.1% along its normal", "values": {"valence_offset_eV": 6.01, "conduction_offset_eV": -0.57, "work_of_separation_J_per_m2": 0.21, "shortest_distance_across_A": 1.89, "interface_dipole_eV": 1.15, "alignment": "straddling (type I), with the lower conduction edge in AlAs and the higher valence edge in AlAs"}, "standard_errors": {}, "definitions": {"valence_offset_eV": "The film's valence edge less the substrate's.", "conduction_offset_eV": "The film's conduction edge less the substrate's.", "work_of_separation_J_per_m2": "The energy to part the interface into two relaxed slabs, with the film still strained.", "shortest_distance_across_A": "The shortest distance between an atom of the substrate and one of the film.", "interface_dipole_eV": "How far joining raises the film's levels against the substrate's, from where a common vacuum level puts them."}, "search": ["the learned potential PET-MAD, with D3's dispersion, relaxed 32 placings, and has a work of separation of 0.35 J/m² for this one", "BaGeF₆ ends, before relaxing and in one cell of its face, in F₂, BaGeF₂ at 1.3 Å, F₂ at 2.5 Å", "AlAs ends, before relaxing and in one cell of its face, in AlAs, AlAs at 2.0 Å"], "other_endings": [], "bonding": "shortest distance across 1.89 Å (Al–F, the film's atom first); contacts within 1.17 times their covalent radii and 0.7 Å of both atoms' shortest: Al–F 2.5 per nm² at 1.89–1.98 Å, As–Ba 2.5 per nm² at 3.34–3.76 Å", "structure": {"cell_A": [[3.451, 6.157, 0.0], [-15.798, 6.157, 0.0], [0.0, 0.0, 50.4]], "symbols": "F F Ba Ge F F F F F F Ba Ge F F F F F F Ba Ge F F F F F F Ba Ge F F F F F F Ba Ge F F F F F F Ba Ge F F F F F F Ba Ge F F F F F F Ba Ge F F F F F F Ba Ge F F F F F F Ba Ge F F F F F F Ba Ge F F F F F F Ba Ge F F F F F F Ba Ge F F F F F F Ba Ge F F F F F F Ba Ge F F F F F F Ba Ge F F F F F F Ba Ge F F F F F F Ba Ge F F F F F F Ba Ge F F F F F F Ba Ge F F F F Al As Al As Al As Al As Al As Al As Al As Al As Al As Al As Al As Al As Al As Al As Al As Al As Al As Al As Al As Al As Al As Al As Al As Al As Al As Al As Al As Al As Al As Al As Al As Al As Al As Al As Al As Al As Al As Al As Al As Al As Al As Al As Al As Al As Al As", "substrate_atoms": 160, "positions_from_the_learned_potential_A": [[-8.14, 9.94, 7.53], [-10.38, 8.53, 7.53], [-6.17, 6.15, 8.88], [-9.26, 9.23, 8.71], [-8.43, 7.61, 8.74], [-10.08, 10.86, 8.74], [-10.37, 8.62, 10.02], [-8.15, 9.85, 10.02], [-7.43, 6.74, 11.23], [-11.09, 11.73, 11.23], [-6.85, 9.23, 12.42], [-8.58, 6.16, 12.49], [-9.21, 10.67, 12.47], [-9.31, 7.8, 12.47], [-11.1, 11.73, 13.73], [-7.42, 6.74, 13.73], [-8.1, 9.82, 14.86], [-10.42, 8.65, 14.86], [-6.17, 6.16, 16.11], [-9.26, 9.24, 16.11], [-8.52, 7.59, 16.11], [-10.0, 10.88, 16.11], [-10.42, 8.65, 17.36], [-8.1, 9.82, 17.36], [-7.42, 6.74, 18.49], [-11.1, 11.73, 18.49], [-6.88, 9.25, 19.64], [-8.58, 6.16, 19.74], [-9.19, 10.65, 19.72], [-9.34, 7.79, 19.8], [-11.03, 11.66, 21.02], [-7.43, 6.81, 21.0], [-8.46, 9.64, 22.18], [-10.72, 8.53, 22.74], [-11.04, 5.92, 23.29], [-9.33, 9.11, 23.68], [-8.69, 7.44, 23.67], [-10.07, 10.74, 23.84], [-10.25, 8.56, 25.33], [-7.95, 9.64, 24.62], [-6.78, 3.78, 7.53], [-5.57, 8.53, 7.53], [-1.36, 6.15, 8.88], [-4.45, 9.23, 8.71], [-3.62, 7.61, 8.74], [-8.72, 4.7, 8.74], [-5.56, 8.62, 10.02], [-6.79, 3.69, 10.02], [-2.62, 6.74, 11.23], [-9.73, 5.57, 11.23], [-5.49, 3.08, 12.42], [-3.77, 6.16, 12.49], [-7.85, 4.51, 12.47], [-4.5, 7.8, 12.47], [-9.74, 5.57, 13.73], [-2.61, 6.74, 13.73], [-6.74, 3.67, 14.86], [-5.61, 8.65, 14.86], [-1.36, 6.16, 16.11], [-7.9, 3.08, 16.11], [-3.71, 7.59, 16.11], [-8.63, 4.73, 16.11], [-5.61, 8.65, 17.36], [-6.74, 3.67, 17.36], [-2.61, 6.74, 18.49], [-9.74, 5.57, 18.49], [-5.49, 3.07, 19.68], [-3.76, 6.15, 19.74], [-7.82, 4.53, 19.79], [-4.53, 7.78, 19.82], [-9.75, 5.53, 20.97], [-2.63, 6.74, 21.04], [-6.87, 3.09, 22.12], [-5.84, 9.01, 22.98], [-6.02, 6.45, 23.34], [-7.73, 3.44, 23.63], [-3.96, 7.96, 24.29], [-8.22, 5.06, 23.05], [-8.62, 4.1, 25.26], [-6.3, 4.11, 24.38], [-12.96, 9.94, 7.53], [0.61, 2.37, 7.53], [-10.98, 6.15, 8.88], [-14.07, 9.23, 8.71], [-13.24, 7.61, 8.74], [0.9, 4.7, 8.74], [0.62, 2.46, 10.02], [-12.96, 9.85, 10.02], [-12.24, 6.74, 11.23], [-0.1, 5.57, 11.23], [-11.67, 9.23, 12.42], [-13.39, 6.16, 12.49], [1.78, 4.51, 12.47], [-14.12, 7.8, 12.47], [-0.11, 5.57, 13.73], [-12.23, 6.74, 13.73], [-12.91, 9.82, 14.86], [0.57, 2.49, 14.86], [-10.99, 6.16, 16.11], [1.73, 3.08, 16.11], [-13.34, 7.59, 16.11], [0.99, 4.73, 16.11], [0.57, 2.49, 17.36], [-12.91, 9.82, 17.36], [-12.23, 6.74, 18.49], [-0.11, 5.57, 18.49], [-11.69, 9.22, 19.67], [-13.38, 6.13, 19.72], [1.77, 4.51, 19.71], [-14.12, 7.76, 19.77], [-0.11, 5.56, 20.98], [-12.21, 6.7, 20.98], [-13.02, 9.77, 21.95], [0.57, 2.41, 22.09], [-12.32, 12.28, 23.24], [-14.05, 9.18, 23.32], [-13.29, 7.52, 23.35], [0.98, 4.68, 23.37], [0.64, 2.42, 24.57], [-12.77, 9.87, 24.35], [-1.97, 3.78, 7.53], [-4.21, 2.37, 7.53], [-12.34, 12.31, 8.88], [-3.09, 3.07, 8.71], [-2.26, 1.45, 8.74], [-3.91, 4.7, 8.74], [-4.19, 2.46, 10.02], [-1.97, 3.69, 10.02], [-1.26, 0.59, 11.23], [-4.92, 5.57, 11.23], [-0.68, 3.08, 12.42], [1.05, 6.16, 12.49], [-3.04, 4.51, 12.47], [-3.13, 1.64, 12.47], [-4.93, 5.57, 13.73], [-1.25, 0.59, 13.73], [-1.93, 3.67, 14.86], [-4.25, 2.49, 14.86], [-0.0, 0.0, 16.11], [-3.09, 3.08, 16.11], [-2.35, 1.43, 16.11], [-3.82, 4.73, 16.11], [-4.25, 2.49, 17.36], [-1.93, 3.67, 17.36], [-1.25, 0.59, 18.49], [-4.93, 5.57, 18.49], [-0.66, 3.06, 19.67], [1.05, 6.15, 19.71], [-3.02, 4.51, 19.79], [-3.13, 1.63, 19.77], [-4.91, 5.55, 21.03], [-1.26, 0.56, 20.99], [-1.69, 3.76, 22.52], [-4.03, 2.72, 22.11], [-1.18, 6.24, 23.29], [-3.01, 3.12, 23.52], [-2.24, 1.49, 23.44], [-3.58, 4.82, 23.67], [-4.26, 2.41, 24.55], [-1.96, 3.45, 25.12], [-4.31, 6.6, 42.22], [-4.45, 4.25, 42.87], [-5.64, 3.7, 40.8], [-2.58, 7.4, 40.71], [-3.94, 6.77, 38.72], [-4.34, 4.31, 38.75], [-5.65, 3.7, 36.75], [-2.6, 7.4, 36.75], [-3.93, 6.78, 34.77], [-4.32, 4.32, 34.77], [-5.65, 3.7, 32.79], [-2.6, 7.4, 32.79], [-3.93, 6.77, 30.83], [-4.33, 4.32, 30.84], [-5.67, 3.75, 28.84], [-2.54, 7.44, 28.88], [-4.32, 6.64, 27.47], [-4.43, 4.35, 26.9], [-9.54, 4.13, 42.22], [-6.23, 7.95, 42.87], [-7.42, 7.39, 40.8], [-7.81, 4.93, 40.71], [-9.17, 4.31, 38.72], [-6.12, 8.0, 38.75], [-7.43, 7.39, 36.75], [-7.83, 4.94, 36.75], [-9.16, 4.32, 34.77], [-6.1, 8.01, 34.77], [-7.43, 7.39, 32.79], [-7.83, 4.94, 32.79], [-9.18, 4.29, 30.79], [-6.12, 7.98, 30.81], [-7.46, 7.32, 28.8], [-7.89, 4.86, 28.79], [-9.38, 4.09, 26.93], [-6.28, 7.82, 26.76], [2.7, 5.36, 42.22], [-13.24, 9.18, 42.87], [1.37, 2.47, 40.8], [-14.82, 6.17, 40.71], [3.07, 5.54, 38.72], [-13.13, 9.24, 38.75], [1.36, 2.47, 36.75], [-14.84, 6.17, 36.75], [3.08, 5.55, 34.77], [-13.11, 9.25, 34.77], [1.36, 2.47, 32.79], [-14.84, 6.17, 32.79], [3.08, 5.55, 30.82], [-13.11, 9.25, 30.85], [1.31, 2.47, 28.88], [-14.78, 6.18, 28.87], [2.69, 5.39, 27.43], [-13.07, 9.21, 27.05], [-11.32, 7.83, 42.22], [-11.46, 5.48, 42.87], [-9.2, 11.09, 40.8], [-9.59, 8.63, 40.71], [-10.95, 8.01, 38.72], [-11.35, 5.54, 38.75], [-9.21, 11.09, 36.75], [-9.61, 8.63, 36.75], [-10.94, 8.01, 34.77], [-11.33, 5.55, 34.77], [-9.21, 11.09, 32.79], [-9.61, 8.63, 32.79], [-10.92, 8.04, 30.77], [-11.33, 5.58, 30.81], [-12.55, 5.01, 28.72], [-9.52, 8.72, 28.83], [-10.93, 8.04, 26.96], [-11.3, 5.65, 26.74], [-2.53, 2.9, 42.22], [0.78, 6.71, 42.87], [-0.41, 6.16, 40.8], [-0.8, 3.7, 40.71], [-2.16, 3.08, 38.72], [0.89, 6.77, 38.75], [-0.42, 6.16, 36.75], [-0.82, 3.7, 36.75], [-2.15, 3.08, 34.77], [0.91, 6.78, 34.77], [-0.42, 6.16, 32.79], [-0.82, 3.7, 32.79], [-2.15, 3.08, 30.77], [0.9, 6.77, 30.79], [-0.4, 6.14, 28.74], [-0.85, 3.69, 28.74], [-2.41, 3.0, 26.9], [0.79, 6.69, 26.67]], "relaxed_positions_A": [[-8.14, 9.94, 7.53], [-10.38, 8.53, 7.53], [-6.17, 6.15, 8.88], [-9.26, 9.23, 8.71], [-8.43, 7.61, 8.74], [-10.08, 10.86, 8.74], [-10.37, 8.62, 10.02], [-8.15, 9.85, 10.02], [-7.43, 6.74, 11.23], [-11.09, 11.73, 11.23], [-6.85, 9.23, 12.42], [-8.58, 6.16, 12.49], [-9.21, 10.67, 12.47], [-9.31, 7.8, 12.47], [-11.1, 11.73, 13.73], [-7.42, 6.74, 13.73], [-8.1, 9.82, 14.86], [-10.42, 8.65, 14.86], [-6.17, 6.16, 16.11], [-9.26, 9.24, 16.11], [-8.52, 7.59, 16.11], [-10.0, 10.88, 16.11], [-10.42, 8.65, 17.36], [-8.1, 9.82, 17.36], [-7.42, 6.74, 18.49], [-11.1, 11.73, 18.49], [-6.88, 9.24, 19.75], [-8.58, 6.16, 19.75], [-9.19, 10.66, 19.7], [-9.34, 7.8, 19.76], [-11.04, 11.67, 21.02], [-7.43, 6.8, 21.0], [-8.46, 9.63, 22.14], [-10.7, 8.52, 22.61], [-11.05, 5.92, 23.35], [-9.36, 9.1, 23.63], [-8.7, 7.43, 23.58], [-10.08, 10.75, 23.73], [-10.28, 8.55, 25.2], [-7.97, 9.62, 24.56], [-6.78, 3.78, 7.53], [-5.57, 8.53, 7.53], [-1.36, 6.15, 8.88], [-4.45, 9.23, 8.71], [-3.62, 7.61, 8.74], [-8.72, 4.7, 8.74], [-5.56, 8.62, 10.02], [-6.79, 3.69, 10.02], [-2.62, 6.74, 11.23], [-9.73, 5.57, 11.23], [-5.49, 3.08, 12.42], [-3.77, 6.16, 12.49], [-7.85, 4.51, 12.47], [-4.5, 7.8, 12.47], [-9.74, 5.57, 13.73], [-2.61, 6.74, 13.73], [-6.74, 3.67, 14.86], [-5.61, 8.65, 14.86], [-1.36, 6.16, 16.11], [-7.9, 3.08, 16.11], [-3.71, 7.59, 16.11], [-8.63, 4.73, 16.11], [-5.61, 8.65, 17.36], [-6.74, 3.67, 17.36], [-2.61, 6.74, 18.49], [-9.74, 5.57, 18.49], [-5.48, 3.07, 19.76], [-3.77, 6.15, 19.76], [-7.83, 4.53, 19.78], [-4.53, 7.78, 19.78], [-9.78, 5.55, 20.96], [-2.61, 6.72, 21.03], [-6.93, 3.02, 22.01], [-5.87, 8.96, 22.87], [-6.09, 6.45, 23.6], [-7.76, 3.39, 23.54], [-3.96, 7.92, 24.18], [-8.21, 5.01, 22.94], [-8.59, 4.09, 25.14], [-6.28, 4.01, 24.24], [-12.96, 9.94, 7.53], [0.61, 2.37, 7.53], [-10.98, 6.15, 8.88], [-14.07, 9.23, 8.71], [-13.24, 7.61, 8.74], [0.9, 4.7, 8.74], [0.62, 2.46, 10.02], [-12.96, 9.85, 10.02], [-12.24, 6.74, 11.23], [-0.1, 5.57, 11.23], [-11.67, 9.23, 12.42], [-13.39, 6.16, 12.49], [1.78, 4.51, 12.47], [-14.12, 7.8, 12.47], [-0.11, 5.57, 13.73], [-12.23, 6.74, 13.73], [-12.91, 9.82, 14.86], [0.57, 2.49, 14.86], [-10.99, 6.16, 16.11], [1.73, 3.08, 16.11], [-13.34, 7.59, 16.11], [0.99, 4.73, 16.11], [0.57, 2.49, 17.36], [-12.91, 9.82, 17.36], [-12.23, 6.74, 18.49], [-0.11, 5.57, 18.49], [-11.66, 9.21, 19.73], [-13.38, 6.14, 19.73], [1.76, 4.5, 19.66], [-14.13, 7.77, 19.73], [-0.1, 5.57, 20.99], [-12.21, 6.71, 20.97], [-13.05, 9.73, 21.85], [0.56, 2.39, 22.03], [-12.34, 12.3, 23.33], [-14.04, 9.16, 23.26], [-13.31, 7.49, 23.29], [1.01, 4.67, 23.32], [0.61, 2.41, 24.47], [-12.69, 9.83, 24.19], [-1.97, 3.78, 7.53], [-4.21, 2.37, 7.53], [-12.34, 12.31, 8.88], [-3.09, 3.07, 8.71], [-2.26, 1.45, 8.74], [-3.91, 4.7, 8.74], [-4.19, 2.46, 10.02], [-1.97, 3.69, 10.02], [-1.26, 0.59, 11.23], [-4.92, 5.57, 11.23], [-0.68, 3.08, 12.42], [1.05, 6.16, 12.49], [-3.04, 4.51, 12.47], [-3.13, 1.64, 12.47], [-4.93, 5.57, 13.73], [-1.25, 0.59, 13.73], [-1.93, 3.67, 14.86], [-4.25, 2.49, 14.86], [0.0, 0.0, 16.11], [-3.09, 3.08, 16.11], [-2.35, 1.43, 16.11], [-3.82, 4.73, 16.11], [-4.25, 2.49, 17.36], [-1.93, 3.67, 17.36], [-1.25, 0.59, 18.49], [-4.93, 5.57, 18.49], [-0.68, 3.07, 19.76], [1.05, 6.14, 19.73], [-3.02, 4.51, 19.77], [-3.13, 1.63, 19.75], [-4.92, 5.57, 21.03], [-1.23, 0.54, 20.98], [-1.71, 3.76, 22.42], [-4.06, 2.72, 22.06], [-1.16, 6.17, 23.47], [-3.02, 3.13, 23.46], [-2.26, 1.49, 23.35], [-3.6, 4.83, 23.56], [-4.25, 2.4, 24.49], [-1.95, 3.48, 24.99], [-4.27, 6.62, 42.16], [-4.41, 4.28, 42.81], [-5.6, 3.72, 40.74], [-2.54, 7.42, 40.64], [-3.9, 6.8, 38.66], [-4.31, 4.34, 38.69], [-5.62, 3.72, 36.69], [-2.56, 7.42, 36.69], [-3.89, 6.8, 34.71], [-4.28, 4.35, 34.71], [-5.62, 3.72, 32.73], [-2.56, 7.42, 32.73], [-3.89, 6.8, 30.78], [-4.29, 4.35, 30.76], [-5.63, 3.79, 28.77], [-2.49, 7.49, 28.81], [-4.26, 6.67, 27.41], [-4.42, 4.39, 26.75], [-9.5, 4.16, 42.16], [-6.19, 7.97, 42.81], [-7.38, 7.42, 40.74], [-7.77, 4.96, 40.64], [-9.13, 4.34, 38.66], [-6.08, 8.03, 38.69], [-7.4, 7.42, 36.69], [-7.79, 4.96, 36.69], [-9.12, 4.34, 34.71], [-6.06, 8.04, 34.71], [-7.4, 7.42, 32.73], [-7.79, 4.96, 32.73], [-9.14, 4.32, 30.74], [-6.08, 8.0, 30.73], [-7.45, 7.35, 28.76], [-7.85, 4.89, 28.71], [-9.34, 4.13, 26.87], [-6.24, 7.86, 26.72], [2.74, 5.39, 42.16], [-13.2, 9.2, 42.81], [1.41, 2.49, 40.74], [-14.78, 6.19, 40.64], [3.11, 5.57, 38.66], [-13.09, 9.26, 38.69], [1.39, 2.49, 36.69], [-14.8, 6.19, 36.69], [3.12, 5.57, 34.71], [-13.07, 9.27, 34.71], [1.39, 2.49, 32.73], [-14.8, 6.19, 32.73], [3.12, 5.57, 30.77], [-13.08, 9.27, 30.79], [1.39, 2.51, 28.81], [-14.75, 6.22, 28.8], [2.74, 5.37, 27.38], [-13.15, 9.21, 26.84], [-11.28, 7.85, 42.16], [-11.42, 5.51, 42.81], [-9.16, 11.11, 40.74], [-9.55, 8.65, 40.64], [-10.91, 8.03, 38.66], [-11.31, 5.57, 38.69], [-9.18, 11.11, 36.69], [-9.57, 8.66, 36.69], [-10.9, 8.03, 34.71], [-11.29, 5.58, 34.71], [-9.18, 11.11, 32.73], [-9.57, 8.66, 32.73], [-10.89, 8.06, 30.72], [-11.29, 5.6, 30.74], [-12.54, 5.02, 28.68], [-9.5, 8.73, 28.76], [-10.99, 8.08, 26.95], [-11.29, 5.66, 26.67], [-2.49, 2.93, 42.16], [0.82, 6.74, 42.81], [-0.37, 6.19, 40.74], [-0.76, 3.73, 40.64], [-2.12, 3.1, 38.66], [0.92, 6.8, 38.69], [-0.39, 6.19, 36.69], [-0.78, 3.73, 36.69], [-2.11, 3.11, 34.71], [0.95, 6.81, 34.71], [-0.39, 6.19, 32.73], [-0.78, 3.73, 32.73], [-2.11, 3.12, 30.71], [0.94, 6.8, 30.71], [-0.37, 6.16, 28.68], [-0.8, 3.71, 28.67], [-2.38, 3.03, 26.87], [0.85, 6.72, 26.59]], "largest_force_eV_per_A": 0.072}, "notes_on_the_results": {"warnings": ["The joined cell has rearranged, moving an atom of F in BaGeF₆ by 1.7 Å, and another search could end elsewhere."]}, "run_times": ["structure search with the learned potential PET-MAD and D3 (250 atoms): 1,101 s on 16 vCPUs (AMD EPYC).", "r²SCAN+rVV10 potentials and edges of a bulk crystal in our DFT code, 2 runs (2 to 8 atoms): 4 to 5 s each on 16 vCPUs (AMD EPYC).", "HSE06 band edges of a bulk crystal in our DFT code, 2 runs (2 to 8 atoms): 6 to 10 s each on 16 vCPUs (AMD EPYC, Intel Xeon).", "r²SCAN+rVV10 relaxation of a slab in our DFT code, 3 runs (90 to 250 atoms): 56 to 2,937 s each on 16 vCPUs (Intel Xeon).", "r²SCAN+rVV10 single point of a slab in our DFT code, 3 runs (90 to 250 atoms): 109 to 592 s each on 16 vCPUs (Intel Xeon)."]}